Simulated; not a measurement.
{"series": "Adsorption of HF on bixbyite In₂O₃(111)", "what_changes": "how the surface is ended", "about": "These values are gathered from the members' own records, and the series may have further members that aren't given here. A pair of members is compared in the methods that have both. The methods disagree on it if two put it in opposite orders, each by more than any stated margin, and it's otherwise too close to tell if one is within that margin. Signs are counted likewise. A percentage is null where the mean size is within the margin. Agreement between methods doesn't show that they're right.", "quantities": [{"quantity": "adsorption energy, in eV", "methods_and_checks": ["Plane-wave PAW DFT, with one adsorbate in a periodic slab's cell. A learned potential proposed the poses, r²SCAN+rVV10 relaxed the best, and the other functionals took its lowest structure, which they relaxed again on metals and left as it was elsewhere, so another form may be lower in them. Each value is for the lowest structure found in which the adsorbate stays whole, counted from the clean slab and the free adsorbate, and is negative for binding. A member that reacted in every start, or in effect in its lowest structure, is missing. Reactions weren't searched for and no barrier was calculated, so a member with no remark on a lower product may be only metastable too. Members can also differ in their cell, as each one's coverage shows, and unlike surfaces in their slab's thickness and in how fully they're ended."], "members": [{"member": "bare bixbyite In₂O₃(111)", "note": "0.6 per nm²; no bond to the surface; the search also met a lower product of a reaction, at -2.17 eV in r²SCAN+rVV10; its class is unchecked against measurements", "r²SCAN+rVV10": -0.31, "rev-vdW-DF2": -0.22, "RPBE-D3": -0.18, "HSE06-D3": -0.23, "ωB97M-V": -0.28}, {"member": "fluorinated bixbyite In₂O₃(111), with 3.4 bridging F per nm²", "note": "0.6 per nm²; F bonded to the surface's In at 2.11 Å, hydrogen-bonded, with 1 F–H bond much stretched, with 1 In–F bond of the slab opened; the search also met a lower product of a reaction, at -1.22 eV in r²SCAN+rVV10; its class is unchecked against measurements; its own record has a doubt", "r²SCAN+rVV10": -1.16, "rev-vdW-DF2": -0.93, "RPBE-D3": -0.73, "HSE06-D3": -1.09, "ωB97M-V": -1.04}, {"member": "fluorinated bixbyite In₂O₃(111), with 10.1 F per nm²", "note": "0.6 per nm²; F bonded to the surface's In at 2.16 Å, hydrogen-bonded; its class is unchecked against measurements", "r²SCAN+rVV10": -1.19, "rev-vdW-DF2": -0.97, "RPBE-D3": -0.77, "HSE06-D3": -1.03, "ωB97M-V": -1.12}, {"member": "hydroxylated bixbyite In₂O₃(111), with 3.4 bridging OH per nm²", "note": "0.6 per nm²; hydrogen-bonded; the search also met a lower product of a reaction, at -1.57 eV in r²SCAN+rVV10; its class is unchecked against measurements", "r²SCAN+rVV10": -1.03, "rev-vdW-DF2": -0.93, "RPBE-D3": -0.85, "HSE06-D3": -0.96, "ωB97M-V": -0.92}], "agreement": {"margin": 0.05, "all methods": {"on_each_member's_sign": {"agree": 4, "disagree": 0}, "on_each_pair's_order": {"agree": 3, "disagree": 3}}, "rev-vdW-DF2 against r²SCAN+rVV10": {"on_each_member's_sign": {"agree": 4, "disagree": 0}, "on_each_pair's_order": {"agree": 3, "disagree": 0, "too_close_to_tell": 3}, "mean_difference": 0.16, "mean_absolute_difference_as_percent_of_the_mean_size": 17.3, "mean_absolute_difference_in_changes_between_members_as_percent_of_their_mean_size": 19.5}, "RPBE-D3 against r²SCAN+rVV10": {"on_each_member's_sign": {"agree": 4, "disagree": 0}, "on_each_pair's_order": {"agree": 3, "disagree": 2, "too_close_to_tell": 1}, "mean_difference": 0.29, "mean_absolute_difference_as_percent_of_the_mean_size": 31.4, "mean_absolute_difference_in_changes_between_members_as_percent_of_their_mean_size": 41.2}, "HSE06-D3 against r²SCAN+rVV10": {"on_each_member's_sign": {"agree": 4, "disagree": 0}, "on_each_pair's_order": {"agree": 5, "disagree": 0, "too_close_to_tell": 1}, "mean_difference": 0.095, "mean_absolute_difference_as_percent_of_the_mean_size": 10.3, "mean_absolute_difference_in_changes_between_members_as_percent_of_their_mean_size": 10.1}, "ωB97M-V against r²SCAN+rVV10": {"on_each_member's_sign": {"agree": 4, "disagree": 0}, "on_each_pair's_order": {"agree": 5, "disagree": 0, "too_close_to_tell": 1}, "mean_difference": 0.0825, "mean_absolute_difference_as_percent_of_the_mean_size": 8.9, "mean_absolute_difference_in_changes_between_members_as_percent_of_their_mean_size": 11.2}}}]}